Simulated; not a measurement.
{"formula": "FrGeF5", "space_group": "Imma", "property": "effective masses", "method": {"name": "r²SCAN without spin–orbit coupling or phonons, as the bare bands' conductivity masses, averaged over each edge's carriers at 300 K", "program": "The DFT code and BoltzTraP2 26.3.1"}, "notes": ["A carrier's mass is the harmonic mean over directions.", "The distance to the next band is the least at one k-point, among the states within 0.1 eV of the edge.", "Spin–orbit coupling on its heavy atoms can change the masses markedly.", "Values are capped at 50 mₑ. A heavier mass is only rough, and the interpolation's noise can make it far too light.", "Coordinates of k are in the reciprocal axes of the conventional cell.", "The remaining notes are on the crystal's structure and ground state.", "Nearly all the compounds of Fr from which the hull is built are copies of like elements' compounds, so a missing competing phase is likelier than usual.", "The gap of a halide in r²SCAN is typically 25 to 35% too narrow, by our tests."], "caution": "Some of these results are doubtful; see the notes after them.", "structure": {"cell": {"a": 7.637, "b": 8.424, "c": 8.326}, "sites": [["Fr", "4e", 0, 0.25, 0.722], ["Ge", "4c", 0.25, 0.25, 0.25], ["F", "4e", 0, 0.25, 0.2927], ["F", "8g", 0.25, 0.0406, 0.25], ["F", "8i", 0.2126, 0.25, 0.0412]], "relaxed_in": "r²SCAN", "starting_structure": "a guess, made by putting other elements into another crystal's structure, with its cell estimated from like compounds, by learned potentials and a fit to DFT's volumes"}, "values": {"electron_mass_mₑ": 0.58, "electron_masses_by_direction_mₑ": {"along a": 0.47, "along c": 0.66, "along b": 0.66}, "electron_density_of_states_mass_mₑ": 0.58, "effective_density_of_conduction_states_at_300_K_per_cm3": 1.1e+19, "conduction_bottom_at": "Γ", "distance_to_the_next_conduction_band_eV": 2.59, "hole_mass_mₑ": 13, "hole_masses_by_direction_mₑ": {"along b": 8.6, "along c": 9.0, "along a": "over 50"}, "hole_density_of_states_mass_mₑ": 15, "effective_density_of_valence_states_at_300_K_per_cm3": 1.4e+21, "valence_top_at": "zone-boundary point k = (0, 1, 0)", "distance_to_the_next_valence_band_eV": 0.0}, "ground_state": {"method": "r²SCAN", "program": "dft", "energy_above_hull_meV_per_atom": 0, "magnetic_order": "none"}, "notes_on_the_results": {"notes": ["Holes, whose edge lies at the zone-boundary point k = (0, 1, 0): 8.63 mₑ along b, 9.00 along c and 440 along a, with a harmonic mean of 13.1. Their density-of-states mass, with all bands and valleys, is 14.7 mₑ. At the edge's own wavevector, the next band lies 0.22 eV lower. Among the states within 0.1 eV of the edge, that vertical distance falls to zero."], "on_the_method": {"known_error": "We have no test on bands as narrow as its holes', whose masses depend strongly on the functional, and whose real carriers often hop as small polarons, while in our tests the electrons' masses of 12 semiconductors were 8% off HSE06's."}}, "run_times": {"this_property": ["r²SCAN single point with band energies, 2 runs (14 atoms, 32 k-points): 12 s (bands at 1 k-point) and 16 s (bands at 38 k-points) on 4 vCPUs (AMD EPYC).", "r²SCAN single point with band energies, 4 runs (14 atoms, 32 k-points): from 13 s (bands at 256 k-points) to 26 s (bands at 320 k-points) on 16 vCPUs (AMD EPYC), summing to 85 s.", "BoltzTraP2, band interpolation and Boltzmann transport (14 atoms, 6 bands, 482 irreducible k-points): 5 s on 4 vCPUs (AMD EPYC).", "Together these used 25 vCPU-minutes."]}}